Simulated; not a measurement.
{"formula": "Sc2IrPd3Sn4", "space_group": "P-4m2", "property": "plasma frequency and Fermi velocity", "method": {"name": "r²SCAN", "program": "The DFT code and BoltzTraP2 26.3.1", "known_error": "In our tests on 28 metals, its plasma frequencies missed the measured ones by 13% in the median and were mostly too high, most of all in the magnets Fe and FeSn, at 1.7 and 2.6 times the measured."}, "notes": ["BoltzTraP2 interpolated the bands from 1632 irreducible k-points. The sums over the Fermi surface are at 300 K, without spin–orbit coupling. The plasma frequency is Drude's, unscreened. All electrons are taken to have one mean free path λ, which isn't calculated. Correlations that make electrons heavier are left out."], "caution": "The crystal's structure or ground state is in some doubt; see the notes after the results.", "structure": {"cell": {"a": 4.232, "c": 11.572}, "sites": [["Sc", "2g", 0, 0.5, 0.2029], ["Pd", "1a", 0, 0, 0], ["Pd", "2g", 0, 0.5, 0.6425], ["Ir", "1b", 0.5, 0.5, 0], ["Sn", "1c", 0.5, 0.5, 0.5], ["Sn", "1d", 0, 0, 0.5], ["Sn", "2g", 0, 0.5, 0.8616]], "relaxed_in": "r²SCAN", "starting_structure": "a guess, made by putting other elements into a known structure and scaling its cell"}, "values": {"plasma_frequency_eV": 3.61, "rms_fermi_velocity_1e5_m_per_s": 4.0, "resistivity_times_mean_free_path_1e-16_ohm_m2": 17.6, "lowest_plasma_frequency_eV": 3.18, "highest_plasma_frequency_eV": 3.81, "resistivity_times_mean_free_path_along_best_axis_1e-16_ohm_m2": 15.9, "resistivity_times_mean_free_path_along_worst_axis_1e-16_ohm_m2": 22.4}, "ground_state": {"method": "r²SCAN", "program": "dft", "energy_above_hull_meV_per_atom": 240, "magnetic_order": "none"}, "notes_on_the_results": {"notes": ["The plasma frequency is 3.81 eV in the ab plane and 3.18 along c, with a root mean square of 3.61. On their own k-mesh, these sums have 0.65 states per eV and atom at the Fermi level.", "The resistivity times λ is 15.9 × 10⁻¹⁶ Ω m² in the ab plane and 22.4 along c, with a harmonic mean of 17.6.", "The remaining notes are on the crystal's structure and ground state.", "The crystal's relaxation moved far from the starting structure."]}, "run_times": {"this_property": ["r²SCAN single point with band energies (10 atoms, 256 k-points, bands at 50 k-points): 51 s on 4 vCPUs (Intel Xeon).", "r²SCAN single point with band energies, 9 runs (10 atoms, 256 k-points): from 16 s (bands at 105 k-points) to 42 s (bands at 320 k-points) on 16 vCPUs, summing to 4.5 min.", "BoltzTraP2, band interpolation and Boltzmann transport, 5 runs (10 atoms, 7 bands): from 3 s (50 irreducible k-points) to 22 s (1,632 irreducible k-points) on 4 vCPUs (AMD EPYC), summing to 38 s.", "Together these used 78 vCPU-minutes."]}}